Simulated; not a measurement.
{"formula": "KCm2F8", "space_group": "C2/m", "property": "Bader charges", "method": {"name": "r²SCAN, with Bader's analysis of the density", "program": "our DFT code", "known_error": "In our tests on over 100 crystals, our DFT code's and VASP's mean charges of an element differed by 0.01 e in the median, and by about 0.3 e at most, in perchlorates, where our DFT code's match a calculation with all the electrons."}, "notes": ["A Bader charge is not an oxidation state: in a salt it's usually smaller, and in an alloy it also counts how the atoms share the space.", "Our own script averages the atoms' charges, and gives any maximum of the density on a bond between two like atoms of a non-metal or metalloid to those atoms.", "Electrons between the atoms, as in an electride, count as an atom's unless the density has a maximum there.", "The values leave out spin–orbit coupling.", "The remaining notes are on the crystal's structure and ground state.", "Nearly all the compounds of Cm from which the hull is built are copies of like elements' compounds, so a missing competing phase is likelier than usual.", "A partly filled 5f shell has several states in r²SCAN, and a calculation can end in one that is up to 0.1 eV per atom above the lowest, with another gap and another ranking of the magnetic orders.", "The ground state's moments on curium are the spins alone, without the orbital moments that spin–orbit coupling brings. The real moments on curium, and their order, may be quite different, or they may vanish.", "r²SCAN can choose the wrong magnetic order in a metal."], "caution": "The crystal's structure or ground state is in some doubt; see the notes after the results.", "values": {"mean_charges_e": {"K": 0.92, "Cm": 2.55, "F": -0.75}, "mean_basin_volumes_Å3": {"K": 19.3, "Cm": 15.2, "F": 14.3}}, "structure": {"cell": {"a": 7.077, "b": 10.727, "c": 4.377, "beta": 99.32}, "sites": [["K", "2a", 0, 0, 0], ["Cm", "4h", 0, 0.3231, 0.5], ["F", "4g", 0, 0.2627, 0], ["F", "4i", 0.3915, 0, 0.2311], ["F", "8j", 0.1907, 0.1444, 0.5719]], "relaxed_in": "r²SCAN", "starting_structure": "a guess, made by putting other elements into another crystal's structure, with its cell estimated from like compounds, by learned potentials and a fit to DFT's volumes"}, "ground_state": {"method": "r²SCAN", "program": "our DFT code", "energy_above_hull_meV_per_atom": 0, "magnetic_order": "ferromagnetic", "kind_of_order_is_decided_in_this_method": false}, "notes_on_the_results": {"notes": ["The remaining notes are on the crystal's structure and ground state.", "The magnetic order is undecided, since the lowest states are too close to rank with confidence.", "The ground state's Fermi level lies about 0.2 eV below a gap of about 3.8 eV, with 1 hole between them for every 11 atoms. r²SCAN puts the filled 5f levels of curium too high and the empty ones too low, which can close a gap, and then makes its magnetic order unreliable. Such salts are usually insulators, so the real crystal may well have a gap."]}, "run_times": {"this_property": ["Our DFT code, r²SCAN single point with Bader charges (11 atoms, 576 k-points, spin-polarised): 65 s on 16 vCPUs (Intel Xeon)."]}}